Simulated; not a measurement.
{"material": "C2/m Ni₃Sn₄(001) on Pm-3m SrZrO₃(100)", "family": "metals on semiconductors and insulators", "design": {"substrate": "SrZrO3 Pm-3m", "film": "Ni3Sn4", "fit": 1}, "method": "One abrupt interface between two stoichiometric slabs in vacuum, at 0 K, with the film strained to the substrate. Indices are on the axes of each space group's standard setting. Each crystal was relaxed beforehand in r²SCAN+rVV10 in VASP. The learned potential PET-MAD ranked its faces and endings, and with D3 chose the arrangement, and but for magnetic metals and some other magnets set the film's thinning and inner displacements and each slab's far face, which DFT holds as they are. r²SCAN+rVV10 in our DFT code (PAW, 480 eV, dipole correction) relaxed up to 6 Å on each side of the interface, and the same atoms of each slab alone, for up to three pairs of endings. The values are those of the pair with the highest work of separation less the cost of its two cuts, which is the potential's less what the bare slabs gain in DFT. Band edges are those of the unstrained bulk crystals in HSE06, plus any spin–orbit shift from r²SCAN in VASP, lined up by the atoms' potentials in each slab's middle, and followed to the interface along any field there.", "check_against_measurements": {"summary": "The barriers were compared with published measurements on 249 pairs, whatever face was measured and with a pair's two barriers related by its measured gap, and were 0.45 eV off for electrons and 0.53 for holes (root mean square), with the largest misses on wide gaps. Their differences between two substrates under one metal beat predicting none, though for electrons only narrowly without the gaps of over 5 eV, but those between two metals on one substrate didn't: they were 0.44 eV off against 0.38, though 70% of those measured at 0.2 eV or more had the right sign. The works were compared with those of 62 pairs, mostly from liquid drops on ceramics or glass and then raised by 28% (the median by which the solid metals' calculated surface energies exceed their liquids' measured surface tensions), and were 0.76 J/m² too high on average, most of all on nitrides, SiC and diamond, and their differences were worse than predicting none (1.04 against 0.54 J/m²). The dipole is unchecked. Where two metals' barriers were calculated to differ by 0.65 eV or more, the measured difference was typically a third of that, so a ranking of metals is the calculation's, and may not hold in real contacts. The 25 electron barriers that were calculated at 0.6 eV or less, with 1.5 eV or more for holes, were 0.5 eV too low on average. About a fifth of the library was added after this comparison: most of its magnets, ordered alloys and semimetals, every crystal of over 24 atoms, and those with Pr, Nd or a noble gas. Eleven electron barriers with those metals, seven of them Cr's, were then 0.77 eV off, or 0.43 without Cr on BN, which was 2.2 eV too low. Three more were stopped unfinished.", "properties": {"electron barrier": {"bar": "missed, with an error in a change of substrate of 0.63 eV, against a bar of 0.40 and 1.31 for predicting no change", "least_change_taken_as_resolved": "0.65 eV"}, "hole barrier": {"bar": "missed, with an error in a change of substrate of 0.80 eV, against a bar of 0.40 and 1.71 for predicting no change", "least_change_taken_as_resolved": "0.8 eV"}}, "failed": {"a barrier's change between two metals on one substrate": "an error of 0.44 eV, against a bar of 0.40 and 0.38 for predicting no change", "work of separation": "an error in a change of 1.04 J/m², against a bar of 0.45 and 0.54 for predicting no change"}}, "known_limit": "Against measurements of liquid metals on crystals with a gap, this method's works of separation did worse than predicting no change. They are those of ideal, clean faces, and can be many times the measured ones, above all on diamond, SiC and nitrides.", "warnings": ["Nothing tests how far the two crystals would react in time, or whether this interface could be grown. Other faces, endings or oxygen contents can give very different values."], "substrate": {"formula": "SrZrO3", "space_group": "Pm-3m", "lattice_lengths_A": [4.14, 4.14, 4.14], "face": "(100)", "cells_in_the_ending": 1, "outer_planes_before_relaxing": "ZrO₂, SrO at 2.1 Å", "on_the_relaxed_bare_face": "each element's outermost atom lies at a depth of 0.0 Å for O, 0.4 Å for Zr and 2.2 Å for Sr", "hse06_gap_eV": 4.85, "r2scan_rvv10_gap_without_spin_orbit_coupling_eV": 3.9, "spin_orbit_coupling_included": true, "bare_ionisation_energy_eV": 6.04, "bare_electron_affinity_eV": 1.19}, "film": {"formula": "Ni3Sn4", "space_group": "C2/m", "lattice_lengths_A": [12.135, 4.041, 5.201], "face": "(001)", "cells_in_the_ending": 1, "outer_planes_before_relaxing": "NiSn, Sn at 0.7 Å, Ni at 1.7 Å, Sn at 2.6 Å", "on_the_relaxed_bare_face": "each element's outermost atom lies at a depth of 0.0 Å for Sn and 0.0 Å for Ni", "note": "The lattice lengths are the unstrained crystal's, and the bare levels the strained film's.", "bare_work_function_eV": 4.39}, "fit": "2 cells of Ni₃Sn₄(001) on 3 of SrZrO₃(100), with [010] along [010], in 51.4 Å² and 117 atoms; the film is strained by +2.5% and +2.3% in the plane and −1.7% along its normal", "values": {"electron_barrier_eV": 1.56, "hole_barrier_eV": 3.29, "work_of_separation_J_per_m2": 1.3, "shortest_distance_across_A": 2.0, "interface_dipole_eV": 1.64}, "standard_errors": {}, "definitions": {"electron_barrier_eV": "The substrate's conduction edge less the Fermi level.", "hole_barrier_eV": "The Fermi level less the substrate's valence edge.", "work_of_separation_J_per_m2": "The energy to part the interface into two relaxed slabs, with the film still strained.", "shortest_distance_across_A": "The shortest distance between an atom of the substrate and one of the film.", "interface_dipole_eV": "How far joining raises the film's levels against the substrate's, from where a common vacuum level puts them."}, "search": ["the learned potential PET-MAD, with D3's dispersion, relaxed 32 placings of 2 pairs of endings, and has a work of separation of 1.41 J/m² for this one", "SrZrO₃ ends, before relaxing and in one cell of its face, in ZrO₂, SrO at 2.1 Å", "Ni₃Sn₄ ends, before relaxing and in one cell of its face, in NiSn, Sn at 0.7 Å, Ni at 1.7 Å, Sn at 2.6 Å"], "other_endings": ["in the same DFT with SrZrO₃ ending in SrO, ZrO₂ at 2.1 Å, which ranks 0.30 J/m² behind: electron barrier 1.27 eV, hole barrier 3.58 eV, dipole +2.56 eV and work of separation 0.98 J/m², with a bare ionisation energy of 5.41 eV for SrZrO₃ and Ni–O nearest across (its joined cell's furthest atom, of Sn, moved 0.49 Å)"], "bonding": "shortest distance across 2.00 Å (Ni–O, the film's atom first); contacts within 1.17 times their covalent radii and 0.7 Å of both atoms' shortest: Ni–O 3.9 per nm² at 2.00–2.04 Å, Sn–O 3.9 per nm² at 2.22–2.28 Å, Sn–Zr 7.8 per nm² at 3.12–3.65 Å", "structure": {"cell_A": [[4.14, 0.0, 0.0], [0.0, 12.419, 0.0], [0.0, 0.0, 48.0]], "symbols": "Sr O Zr O O Sr O Zr O O Sr O Zr O O Sr O Zr O O Sr O Zr O O Sr O Zr O O Sr O Zr O O Sr O Zr O O Sr O Zr O O Sr O Zr O O Sr O Zr O O Sr O Zr O O Sr O Zr O O Sr O Zr O O Sr O Zr O O Ni Sn Sn Ni Sn Sn Ni Ni Sn Sn Ni Sn Sn Ni Ni Sn Sn Ni Sn Sn Ni Ni Sn Sn Ni Sn Sn Ni Ni Sn Sn Ni Sn Sn Ni Ni Sn Sn Ni Sn Sn Ni", "substrate_atoms": 75, "positions_from_the_learned_potential_A": [[0.01, 0.01, 7.54], [2.05, 2.05, 7.23], [2.07, 2.07, 9.25], [4.14, 2.06, 9.31], [2.07, 12.42, 9.31], [4.14, 12.42, 11.45], [2.07, 2.07, 11.39], [2.07, 2.07, 13.44], [0.0, 2.07, 13.44], [2.07, 0.0, 13.44], [0.0, 0.0, 15.51], [2.07, 2.07, 15.51], [2.07, 2.07, 17.58], [0.0, 2.07, 17.58], [2.07, 0.0, 17.58], [0.0, 0.0, 19.65], [2.07, 2.07, 19.65], [2.07, 2.1, 21.72], [0.0, 1.93, 21.71], [2.07, 12.41, 21.9], [0.0, 12.4, 23.58], [2.07, 2.47, 23.78], [2.07, 1.91, 25.74], [0.0, 2.09, 25.74], [2.07, 12.41, 25.14], [0.01, 4.15, 7.54], [2.05, 6.19, 7.23], [2.07, 6.21, 9.25], [4.14, 6.2, 9.31], [2.07, 4.14, 9.31], [4.14, 4.14, 11.45], [2.07, 6.21, 11.39], [2.07, 6.21, 13.44], [0.0, 6.21, 13.44], [2.07, 4.14, 13.44], [0.0, 4.14, 15.51], [2.07, 6.21, 15.51], [2.07, 6.21, 17.58], [0.0, 6.21, 17.58], [2.07, 4.14, 17.58], [0.0, 4.14, 19.65], [2.07, 6.21, 19.65], [2.07, 6.19, 21.7], [0.0, 6.26, 21.76], [2.08, 4.14, 21.52], [4.14, 4.17, 23.98], [2.07, 6.22, 23.79], [2.07, 6.25, 25.84], [0.0, 6.22, 25.51], [2.07, 4.17, 25.95], [0.01, 8.29, 7.54], [2.05, 10.33, 7.23], [2.07, 10.35, 9.25], [4.14, 10.34, 9.31], [2.07, 8.28, 9.31], [4.14, 8.28, 11.45], [2.07, 10.35, 11.39], [2.07, 10.35, 13.44], [0.0, 10.35, 13.44], [2.07, 8.28, 13.44], [0.0, 8.28, 15.51], [2.07, 10.35, 15.51], [2.07, 10.35, 17.58], [0.0, 10.35, 17.58], [2.07, 8.28, 17.58], [0.0, 8.28, 19.65], [2.07, 10.35, 19.65], [2.07, 10.32, 21.7], [0.0, 10.43, 21.73], [2.08, 8.28, 21.59], [4.14, 8.15, 23.77], [2.07, 10.04, 23.8], [2.07, 10.42, 25.76], [0.0, 10.5, 25.91], [2.07, 8.33, 25.8], [2.07, 10.06, 40.72], [0.0, 8.51, 40.77], [2.07, 5.47, 40.34], [2.07, 7.83, 39.34], [2.07, 10.27, 38.29], [0.0, 7.35, 37.8], [2.07, 5.67, 37.63], [0.0, 5.26, 36.02], [0.0, 9.73, 35.91], [2.07, 6.84, 35.3], [2.07, 9.21, 34.36], [0.0, 5.37, 33.43], [0.0, 8.7, 32.82], [2.07, 6.96, 32.7], [0.0, 6.57, 31.1], [2.07, 4.86, 31.03], [2.07, 8.11, 30.38], [2.07, 10.5, 29.32], [4.14, 6.65, 28.46], [0.0, 9.77, 28.11], [2.07, 8.23, 27.81], [4.14, 3.85, 40.72], [2.07, 2.3, 40.77], [4.14, 11.68, 40.34], [0.0, 1.62, 39.34], [0.0, 4.06, 38.29], [2.07, 1.14, 37.8], [0.0, 11.88, 37.63], [2.07, 11.47, 36.02], [2.07, 3.52, 35.91], [0.0, 0.63, 35.3], [0.0, 3.0, 34.36], [2.07, 11.58, 33.43], [2.07, 2.49, 32.82], [0.0, 0.75, 32.7], [2.07, 0.34, 31.08], [0.0, 11.06, 30.97], [0.0, 1.89, 30.34], [0.0, 4.33, 29.46], [2.07, 0.46, 28.48], [2.07, 3.75, 28.13], [0.01, 2.07, 27.79]], "relaxed_positions_A": [[0.01, 0.01, 7.54], [2.05, 2.05, 7.23], [2.07, 2.07, 9.25], [4.14, 2.06, 9.31], [2.07, 12.42, 9.31], [4.14, 12.42, 11.45], [2.07, 2.07, 11.39], [2.07, 2.07, 13.44], [0.0, 2.07, 13.44], [2.07, 0.0, 13.44], [0.0, 0.0, 15.51], [2.07, 2.07, 15.51], [2.07, 2.07, 17.58], [0.0, 2.07, 17.58], [2.07, 0.0, 17.58], [0.0, 0.0, 19.65], [2.07, 2.07, 19.65], [2.07, 2.11, 21.72], [0.0, 1.95, 21.72], [2.07, 12.42, 21.87], [0.0, 12.42, 23.57], [2.07, 2.46, 23.78], [2.07, 1.9, 25.74], [0.0, 2.09, 25.75], [2.07, 12.4, 25.09], [0.01, 4.15, 7.54], [2.05, 6.19, 7.23], [2.07, 6.21, 9.25], [4.14, 6.2, 9.31], [2.07, 4.14, 9.31], [4.14, 4.14, 11.45], [2.07, 6.21, 11.39], [2.07, 6.21, 13.44], [0.0, 6.21, 13.44], [2.07, 4.14, 13.44], [0.0, 4.14, 15.51], [2.07, 6.21, 15.51], [2.07, 6.21, 17.58], [0.0, 6.21, 17.58], [2.07, 4.14, 17.58], [0.0, 4.14, 19.65], [2.07, 6.21, 19.65], [2.07, 6.19, 21.7], [0.0, 6.26, 21.76], [2.07, 4.15, 21.51], [4.14, 4.15, 24.01], [2.07, 6.27, 23.79], [2.07, 6.25, 25.84], [0.0, 6.22, 25.51], [2.07, 4.16, 25.96], [0.01, 8.29, 7.54], [2.05, 10.33, 7.23], [2.07, 10.35, 9.25], [4.14, 10.34, 9.31], [2.07, 8.28, 9.31], [4.14, 8.28, 11.45], [2.07, 10.35, 11.39], [2.07, 10.35, 13.44], [0.0, 10.35, 13.44], [2.07, 8.28, 13.44], [0.0, 8.28, 15.51], [2.07, 10.35, 15.51], [2.07, 10.35, 17.58], [0.0, 10.35, 17.58], [2.07, 8.28, 17.58], [0.0, 8.28, 19.65], [2.07, 10.35, 19.65], [2.07, 10.32, 21.71], [0.0, 10.44, 21.73], [2.07, 8.28, 21.56], [4.14, 8.14, 23.8], [2.07, 10.02, 23.8], [2.07, 10.43, 25.75], [0.0, 10.46, 25.99], [2.07, 8.34, 25.85], [2.07, 10.04, 40.75], [-0.0, 8.49, 40.81], [2.07, 5.45, 40.38], [2.07, 7.81, 39.38], [2.07, 10.25, 38.33], [0.0, 7.33, 37.84], [2.07, 5.65, 37.67], [0.0, 5.24, 36.06], [0.0, 9.71, 35.95], [2.07, 6.82, 35.33], [2.07, 9.19, 34.4], [0.0, 5.35, 33.47], [0.0, 8.68, 32.85], [2.07, 6.94, 32.74], [0.0, 6.52, 31.13], [2.07, 4.83, 31.07], [2.07, 8.06, 30.41], [2.07, 10.48, 29.4], [4.14, 6.63, 28.5], [0.0, 9.77, 28.16], [2.07, 8.24, 27.85], [4.14, 3.83, 40.75], [2.07, 2.28, 40.81], [4.14, 11.66, 40.38], [0.0, 1.6, 39.38], [0.0, 4.04, 38.33], [2.07, 1.12, 37.84], [0.0, 11.86, 37.67], [2.07, 11.45, 36.06], [2.07, 3.5, 35.95], [0.0, 0.61, 35.33], [0.0, 2.98, 34.4], [2.07, 11.56, 33.47], [2.07, 2.47, 32.85], [0.0, 0.73, 32.74], [2.07, 0.3, 31.09], [0.0, 11.04, 31.04], [0.0, 1.85, 30.34], [0.0, 4.31, 29.48], [2.07, 0.42, 28.49], [2.07, 3.74, 28.14], [0.0, 2.04, 27.78]], "largest_force_eV_per_A": 0.061}, "run_times": ["structure search with the learned potential PET-MAD and D3 (117 atoms): 343 s on 16 vCPUs (AMD EPYC).", "r²SCAN+rVV10 potentials and edges of a bulk crystal in our DFT code (5 atoms): 4 s on 16 vCPUs (AMD EPYC).", "HSE06 band edges of a bulk crystal in our DFT code (5 atoms): 7 s on 16 vCPUs (AMD EPYC).", "r²SCAN+rVV10 relaxation of a slab in our DFT code, 5 runs (42 to 117 atoms): 60 to 434 s each on 16 vCPUs (AMD EPYC, Intel Xeon).", "r²SCAN+rVV10 single point of a slab in our DFT code, 2 runs (117 atoms): 224 to 281 s each on 60 vCPUs (AMD EPYC).", "r²SCAN+rVV10 single point of a slab in our DFT code, 3 runs (42 to 75 atoms): 81 to 141 s each on 16 vCPUs (AMD EPYC)."]}